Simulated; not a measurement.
{"formula": "Y3Ga2Ge3", "space_group": "I4cm", "property": "orbital make-up of the electronic states", "method": {"name": "r²SCAN, with Löwdin's projections of the states", "program": "our DFT code", "known_error": "In our tests on 61 crystals, our DFT code and VASP agreed within 0.05 eV on a centre and 1 point on a share nine times in ten, but another choice of orbitals often changes a share by 10 to 60% of itself, and typically moves a centre by 0.1 eV, or by 0.3 for an early metal's d and 0.7 for a metal's p."}, "notes": ["Our DFT code projects the states on free atoms' orbitals, made orthogonal by Löwdin's method, and our own script averages over energy, so counts and shares are approximate.", "A shell's centre is the mean energy of the middle 80% of its filled states, over all its element's atoms, and its marks are the means around their 10% and 90% points. Its count includes its share of the bonds, so a formally empty shell has one too.", "Energies are from the Fermi level, and states are counted down to −17 eV. A shell may have gaps between its marks, so its centre is a mean and needn't be a level. Weight in a distant band can pull a mark far out, and the centre too.", "Densities of states are of both spins, and are converged to about 5%, except beside narrow peaks and in dips. Those at the Fermi level are averaged over about 0.1 eV, so beside a steep edge they take in its tail.", "The rest of the states lies in shells that aren't named, such as most elements' outer s, or in no orbital, as between the atoms. Most metals' empty p shells aren't projected on, so their neighbours' counts and shares take in part of that weight.", "The d shell of Y is wide enough to take in part of the neighbours' states, so its weight in the filled states and at the Fermi level can be too high."], "structure": {"cell": {"a": 7.84, "c": 10.999}, "sites": [["Y", "4a", 0, 0, 0], ["Y", "8c", 0.1645, 0.6645, 0.2411], ["Ga", "8c", 0.1376, 0.6376, 0.9303], ["Ge", "4a", 0, 0, 0.2515], ["Ge", "8c", 0.1486, 0.6486, 0.5487]], "relaxed_in": "r²SCAN", "starting_structure": "a guess, made by putting other elements into another crystal's structure, and relaxing or resizing it with learned potentials"}, "values": {"filled_shells": {"Y 4d": {"electrons_per_atom": 2.2, "centre_eV": -2.43, "lower_mark_eV": -7.4, "upper_mark_eV": -0.4}, "Ga 4s": {"electrons_per_atom": 1.1, "centre_eV": -6.4, "lower_mark_eV": -10.5, "upper_mark_eV": -2.3}, "Ga 4p": {"electrons_per_atom": 2.1, "centre_eV": -3.35, "lower_mark_eV": -9.2, "upper_mark_eV": -0.9}, "Ge 4s": {"electrons_per_atom": 1.3, "centre_eV": -8.38, "lower_mark_eV": -10.6, "upper_mark_eV": -4.6}, "Ge 4p": {"electrons_per_atom": 2.9, "centre_eV": -2.5, "lower_mark_eV": -5.9, "upper_mark_eV": -0.6}}, "states_at_the_fermi_level_per_eV_per_atom": 0.41, "mean_states_per_eV_per_atom_in_ranges_from_the_fermi_level": {"−1.5 to 0 eV": 0.46, "−0.3 to 0 eV": 0.47, "0 to 0.3 eV": 0.3, "0 to 1.5 eV": 0.32}, "shares_at_the_fermi_level_percent": {"Y 4d": 40, "Ge 4p": 38, "Ga 4p": 13, "Ga 4s": 4, "Ge 4s": 2, "the rest": 4}, "states_at_the_fermi_level_per_eV_per_atom_of_its_element": {"Y 4d": 0.44, "Ga 4s": 0.068, "Ga 4p": 0.21, "Ge 4s": 0.022, "Ge 4p": 0.41}}, "ground_state": {"method": "r²SCAN", "program": "our DFT code", "energy_above_hull_meV_per_atom": 3, "magnetic_order": "none"}, "notes_on_the_results": {"notes": ["Within 1.5 eV of the Fermi level the density of states, per eV and atom and averaged over about 0.1 eV, is highest (0.56) at +1.10 eV. Within 1.5 eV of the Fermi level it is lowest (0.085) at +0.60 eV."]}, "run_times": {"this_property": ["Our DFT code, r²SCAN single point with density of states (16 atoms, 7×7×7 k-mesh, 12×12×12 k-mesh for the density of states): 84 s on 16 vCPUs (AMD EPYC)."]}}